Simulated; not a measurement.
{"property": "wetting of a surface by a metal: the energies of its first pseudomorphic layers", "metal": "Os", "substrate": "monolayer WS₂", "series": ["Whole layers on monolayer WS₂, by the metal", "Whole layers of Os, by the substrate"], "slab": "It's one free-standing layer. Its cell has 3 atoms.", "method": "Plane-wave PAW DFT, with a dipole correction, a 15×15 k-mesh and 0.15 eV of Gaussian smearing, from which the energies are extrapolated to none. r²SCAN+rVV10 (cutoff 570 eV) chose the structures. PBEsol (420 eV) and rev-vdW-DF2 (420 eV) relaxed those again wherever they give a value, with no wider search. Each of these has its own lattice constant. In the DFT code each final energy had a search for lower electronic states with collinear spins, which doesn't try every magnetic order. There is no spin–orbit, zero-point or thermal term, and no vibrations were calculated. The free atom is in each method's lowest state, which needn't be the real atom's.", "search": "Each layer has one atom in the face's smallest cell. It was relaxed from several symmetric places on each of the lowest stacks so far. Each method then relaxed the best again from a shifted start with no symmetry, while the other places may be saddles. Structures in which the metal tears the sheet weren't searched for, and can lie lower. The face's smallest cell allows nothing with a longer period, such as a slightly denser or looser layer, a dislocation, a ripple, or an alloy or antiferromagnetic order within a layer, any of which could lie lower. The clean face is unreconstructed too, which favours wetting where the real one reconstructs.", "definitions": "A layer's energy is the best stack's with it less the best without it, for each atom, over the unstrained bulk metal. If the first is negative, a whole layer is lower than large islands on this bare surface, so the metal wets it in equilibrium. If it's positive, this pseudomorphic layer alone doesn't wet.", "known_errors": "This method missed our own mark against measurements. In r²SCAN+rVV10 the first layer's sign gave the observed growth in 29 of 35 pairs, and wrongly said 'wets' in 1 and 'does not wet' in 5, while guessing that metals alone are wetted gets 29. Most of the latter misses are cobalt's. Real growth needn't be in equilibrium, and no nitride or carbide was among those pairs. On twelve of their own faces, metals' layers, which should be zero, were within 0.04 eV of it (about 1% of their cohesive energies). The smallest cell can hold a layer that isn't stable. ", "layers'_energies_over_the_bulk_metal_eV": {"layer 1": {"r²SCAN+rVV10": 4.04, "PBEsol": 3.98, "rev-vdW-DF2": 3.87}, "layer 2": {"r²SCAN+rVV10": 0.73, "PBEsol": 0.49, "rev-vdW-DF2": 0.47}, "layer 3": {"r²SCAN+rVV10": 0.93, "PBEsol": 0.85, "rev-vdW-DF2": 0.81}}, "agreement_on_the_sign": {"layer 1": "all 3 methods agree", "layer 2": "all 3 methods agree", "layer 3": "all 3 methods agree"}, "first_layer's_change_of_the_surface_energy_J_per_m2": {"r²SCAN+rVV10": 7.44, "PBEsol": 7.44, "rev-vdW-DF2": 7.11}, "first_layer's_binding_against_free_atoms_eV": {"r²SCAN+rVV10": 4.52, "PBEsol": 5.48, "rev-vdW-DF2": 4.84}, "free_atom's_unpaired_electrons": {"r²SCAN+rVV10": 4.0, "PBEsol": 4.0, "rev-vdW-DF2": 4.0}, "bulk_metal_cohesive_energy_eV": {"r²SCAN+rVV10": 8.56, "PBEsol": 9.46, "rev-vdW-DF2": 8.71}, "in_r²SCAN+rVV10": {"surface_cell_ang": [[3.17, 0.0], [1.585, 2.745]], "bulk_metal": "hcp, with a = 2.731 Å and c = 4.309 Å", "principal_strains_of_the_layers_percent": {"against its own hcp (0001)": [16.1, 16.1]}, "clean_slab": {"highest_filled_and_lowest_empty_level_on_the_mesh_from_the_vacuum_eV": [-5.95, -3.98]}, "with 1 layer": {"neighbours_beneath_from_the_first_layer_up": ["1 S at 2.12 Å, and straight above S at a depth of 2.12 Å"], "top_layer's_other_places_over_this_one_eV": {"3 S at 2.30 Å, and straight above W at a depth of 2.97 Å": 0.06}, "bader_charges_from_the_first_layer_up_e": [0.03], "Hirshfeld_moments_from_the_first_layer_up_muB": [0.0], "top_layer's_d_band_centre_within_-10_to_8_eV_of_the_Fermi_level_eV": -0.82, "work_function_eV": 3.87, "atoms_ang": ["S 1.585 0.915 2.064", "W -0.001 0.000 3.617", "S 1.584 0.916 5.176", "Os 1.587 0.914 7.295"]}, "with 2 layers": {"neighbours_beneath_from_the_first_layer_up": ["1 S at 2.32 Å, and straight above S at a depth of 2.32 Å", "3 Os at 2.54 Å"], "bader_charges_from_the_first_layer_up_e": [0.18, -0.06], "Hirshfeld_moments_from_the_first_layer_up_muB": [0.0, 0.0], "top_layer's_d_band_centre_within_-10_to_8_eV_of_the_Fermi_level_eV": -1.58, "work_function_eV": 4.96, "atoms_ang": ["S 1.584 0.916 1.993", "W -0.001 0.000 3.549", "S 1.584 0.915 5.131", "Os 1.587 0.914 7.454", "Os 3.173 1.829 9.220"]}, "with 3 layers": {"neighbours_beneath_from_the_first_layer_up": ["1 S at 2.31 Å, and straight above S at a depth of 2.31 Å", "3 Os at 2.61 Å", "3 Os at 2.58 Å, and straight above Os at a depth of 3.69 Å"], "bader_charges_from_the_first_layer_up_e": [0.04, 0.19, -0.12], "Hirshfeld_moments_from_the_first_layer_up_muB": [0.0, 0.0, 0.0], "top_layer's_d_band_centre_within_-10_to_8_eV_of_the_Fermi_level_eV": -1.45, "work_function_eV": 4.52, "atoms_ang": ["S 1.588 0.913 1.983", "W 0.003 -0.002 3.540", "S 1.588 0.914 5.118", "Os 1.584 0.916 7.425", "Os 3.169 1.831 9.291", "Os 6.338 3.662 11.110"]}}, "run_times": ["r²SCAN+rVV10 scan of a sheet's lattice constant in the DFT code (3 atoms): 13 s on 8 vCPUs (AMD EPYC).", "r²SCAN+rVV10 relaxation of a clean slab (3 atoms): 20 s on 16 vCPUs (AMD EPYC).", "r²SCAN+rVV10 relaxation of whole layers, with the search for lower states, in the DFT code, 19 runs (4 to 6 atoms): 91 to 633 s each on 8 vCPUs (AMD EPYC).", "r²SCAN+rVV10 relaxation of whole layers from a shifted start, with no symmetry, in the DFT code, 3 runs (4 to 6 atoms): 26 to 48 s each on 8 vCPUs (AMD EPYC).", "PBEsol scan of a sheet's lattice constant in the DFT code (3 atoms): 12 s on 8 vCPUs (AMD EPYC).", "PBEsol relaxation of a clean slab (3 atoms): 4 s on 16 vCPUs (AMD EPYC).", "PBEsol relaxation of whole layers, with the search for lower states, in the DFT code, 3 runs (4 to 6 atoms): 36 to 54 s each on 8 vCPUs (AMD EPYC).", "PBEsol relaxation of whole layers from a shifted start, with no symmetry, in the DFT code, 3 runs (4 to 6 atoms): 14 to 20 s each on 8 vCPUs (AMD EPYC).", "rev-vdW-DF2 scan of a sheet's lattice constant in the DFT code (3 atoms): 23 s on 8 vCPUs (AMD EPYC).", "rev-vdW-DF2 relaxation of a clean slab (3 atoms): 4 s on 16 vCPUs (AMD EPYC).", "rev-vdW-DF2 relaxation of whole layers, with the search for lower states, in the DFT code, 3 runs (4 to 6 atoms): 36 to 62 s each on 8 vCPUs (AMD EPYC).", "rev-vdW-DF2 relaxation of whole layers from a shifted start, with no symmetry, in the DFT code, 3 runs (4 to 6 atoms): 18 to 23 s each on 8 vCPUs (AMD EPYC).", "r²SCAN+rVV10 single point of a clean slab, with the search for lower states, in the DFT code (3 atoms): 23 s on 16 vCPUs (AMD EPYC).", "r²SCAN+rVV10 states of a free atom in the DFT code (1 atoms): 363 s on 8 vCPUs (AMD EPYC).", "r²SCAN+rVV10 relaxation of a bulk metal in the DFT code (2 atoms): 18 s on 8 vCPUs (AMD EPYC).", "PBEsol single point of a clean slab, with the search for lower states, in the DFT code (3 atoms): 9 s on 16 vCPUs (AMD EPYC).", "PBEsol states of a free atom in the DFT code (1 atoms): 23 s on 8 vCPUs (AMD EPYC).", "PBEsol relaxation of a bulk metal in the DFT code (2 atoms): 9 s on 8 vCPUs (AMD EPYC).", "rev-vdW-DF2 single point of a clean slab, with the search for lower states, in the DFT code (3 atoms): 11 s on 16 vCPUs (AMD EPYC).", "rev-vdW-DF2 states of a free atom in the DFT code (1 atoms): 43 s on 8 vCPUs (AMD EPYC).", "rev-vdW-DF2 relaxation of a bulk metal in the DFT code (2 atoms): 17 s on 8 vCPUs (AMD EPYC)."]}